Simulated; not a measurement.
{"property": "ideal compressive strength", "host": "GeTe", "host_structure": "polar rhombohedral", "load": "compression along [0 0 0 1]", "series": ["Ideal strengths of polar rhombohedral GeTe", "The ideal strength of polar rhombohedral crystals in compression along [0 0 0 1]"], "definition": "The crystal is shortened along [0 0 0 1], which is z, with its atoms and the other five stresses relaxed. The stress and strain along z count as positive in compression. The x axis is along [2 -1 -1 0]. The ideal strength is the first peak of the true stress against the engineering strain, along a path that keeps the cell's periodicity and the symmetry that the load leaves. It is an upper bound for a crystal with no defects, and real ones usually fail far below it.", "method": "r²SCAN, PBEsol and RPBE each relaxed the crystal and followed its own path, in VASP 6.6.1 (a patched build), in a cell of 2 atoms with 5,832 k-points and Gaussian smearing of 0.1 eV. All values are from plane waves to 600 eV and the PAW datasets Ge_d_GW and Te. Stresses were corrected for the basis's Pulay stress. An optimiser of ours relaxed whatever the load's symmetry leaves free, until what was left should change the stress by about 1% or 0.02 GPa, though a point, even the peak, can be some 6% high where the crystal is about to give way. A fall of under 2% or 0.03 GPa isn't counted as a peak. The peak is the highest calculated point, so its strain can be off by half a step, and its stress can be about 2% low. The runs had no spin, and at the highest stress a start from parallel moments found no lower state. r²SCAN's path was tested near its highest stress, and further back if it was unstable there. The test took the phonons by finite displacements (Phonopy), at the 16 wavevectors of a supercell of 32 atoms with 54 k-points, and long waves in every direction from the elastic constants under that stress. It misses instabilities at other wavevectors, and any that has healed by that strain. Wavevectors are in the conventional cell's reciprocal vectors. A long wave's stiffness isn't given where a phonon at Γ is imaginary. Gaps are those on the k-mesh. There is no spin–orbit coupling, zero-point motion or temperature.", "known_errors": "Values of this sort haven't been checked against measurements. In a sample of cases, a finer k-mesh with less smearing moved most peaks by under 1%, but several metals' by up to 7%. Where a curve pauses, the mesh can also decide whether that pause counts as the first peak, and so change the value severalfold. Single points in a second code, our DFT code, on the same structures gave most peak stresses within 2%, and all over 1 GPa within 6%.", "doubts": ["Some of these results are doubtful; see the notes after them."], "peak_stress_GPa": {"r2SCAN": null, "PBEsol": null, "RPBE": null}, "agreement": "Fewer than two methods gave a value.", "strain_at_the_peak_percent": {"r2SCAN": null, "PBEsol": null, "RPBE": null}, "how_the_path_ends": {"r2SCAN": "The stress hadn't clearly fallen at a strain of 30.0%, where the path was ended. Its highest was 8.94 GPa.", "PBEsol": "The stress hadn't clearly fallen at a strain of 30.0%, where the path was ended. Its highest was 6.65 GPa.", "RPBE": "The stress hadn't clearly fallen at a strain of 30.0%, where the path was ended. Its highest was 6.47 GPa."}, "earlier_instability": "In r²SCAN the path becomes unstable at very roughly 6.0% strain and 2.11 GPa, which is 24% of its highest stress, by a long elastic wave that runs along about (0.2, 0.1, 1) in x, y and z and moves the atoms along (0.8, 0.5, 0.2). The tests place it only between 2.11 and 3.07 GPa. Beyond that the crystal would leave this path. It may fail there, or turn into a less symmetric form that carries more, which wasn't followed.", "unstrained_crystal": {"space_group": "R3m (160)", "conventional_cell_to_which_the_indices_refer": {"r2SCAN": {"a_ang": 4.19, "c_ang": 11.051, "gamma": 120.0}, "PBEsol": {"a_ang": 4.164, "c_ang": 10.444, "gamma": 120.0}, "RPBE": {"a_ang": 4.261, "c_ang": 11.35, "gamma": 120.0}}, "modulus_under_this_load_from_the_elastic_constants_r2SCAN_GPa": 25.0, "the_same_from_a_parabola_through_the_path's_first_three_points_r2SCAN_GPa": 19.5, "structure_r2SCAN": {"cell_ang": [[2.095, 1.209, 3.684], [-2.095, 1.209, 3.684], [0.0, -2.419, 3.684]], "atoms_ang": ["Ge 0.000 0.000 2.564", "Te 0.000 0.000 8.487"]}}, "path_r2SCAN": {"columns": ["strain_percent", "stress_GPa", "energy_meV_per_atom", "volume_change_percent", "strain_along_x_percent", "strain_along_y_percent", "the_Ge–Te_bond_that_stretches_most_ang", "gap_eV"], "rows": ["0.0 | 0.01 | 0.0 | 0.0 | 0.0 | 0.0 | 2.817 | 0.59", "0.8 | 0.19 | 0.1 | -0.6 | 0.1 | 0.1 | 2.82 | 0.6", "2.0 | 0.57 | 0.8 | -1.4 | 0.3 | 0.3 | 2.823 | 0.61", "4.0 | 1.27 | 4.0 | -2.7 | 0.7 | 0.7 | 2.83 | 0.64", "6.0 | 2.11 | 9.9 | -4.0 | 1.1 | 1.1 | 2.839 | 0.53", "8.0 | 3.07 | 19.1 | -5.2 | 1.5 | 1.5 | 2.849 | 0.27", "10.0 | 4.1 | 32.0 | -6.3 | 2.0 | 2.0 | 2.861 | 0.0", "12.0 | 5.0 | 48.7 | -7.3 | 2.6 | 2.6 | 2.878 | 0.0", "14.0 | 5.37 | 67.8 | -8.3 | 3.3 | 3.3 | 2.92 | 0.0", "16.0 | 6.02 | 89.0 | -9.0 | 4.1 | 4.1 | 2.949 | 0.0", "18.0 | 6.32 | 112.7 | -9.5 | 5.0 | 5.0 | 2.955 | 0.0", "20.0 | 6.64 | 137.9 | -10.2 | 6.0 | 6.0 | 2.957 | 0.0", "22.0 | 6.86 | 164.6 | -10.8 | 6.9 | 6.9 | 2.958 | 0.0", "24.0 | 7.3 | 193.0 | -11.6 | 7.8 | 7.8 | 2.963 | 0.0", "26.0 | 7.82 | 224.1 | -12.5 | 8.8 | 8.8 | 2.966 | 0.0", "28.0 | 8.35 | 257.7 | -13.2 | 9.8 | 9.8 | 2.968 | 0.0", "30.0 | 8.94 | 294.6 | -14.0 | 10.9 | 10.9 | 2.974 | 0.0"]}, "tests_of_stability_r2SCAN": {"columns": ["strain_percent", "lowest_phonon", "stiffness_of_the_softest_long_wave_GPa"], "rows": ["4.0 | 1.66 THz at q = (0.5, 0, -1) | 14.2", "6.0 | 1.54 THz at q = (0.5, 0, -1) | 6.0", "8.0 | 0.31 THz at Γ | -934.3", "12.0 | 2.58i THz at Γ | –", "20.0 | 3.20i THz at Γ | –", "30.0 | 3.32i THz at Γ | –"]}, "path_PBEsol_strain_percent_and_stress_GPa": "0.0 0.0; 0.8 0.39; 2.0 0.99; 4.0 2.05; 6.0 2.97; 8.0 3.77; 10.0 4.55; 11.0 4.8; 12.0 4.86; 14.0 4.82; 16.0 4.87; 18.0 4.92; 20.0 5.11; 22.0 5.33; 24.0 5.68; 26.0 6.06; 28.0 6.44; 30.0 6.65", "path_RPBE_strain_percent_and_stress_GPa": "0.0 0.0; 0.8 0.15; 2.0 0.39; 4.0 0.89; 6.0 1.51; 8.0 2.24; 10.0 3.06; 12.0 3.92; 14.0 4.59; 16.0 5.04; 18.0 5.41; 20.0 5.54; 22.0 5.63; 24.0 5.76; 26.0 6.01; 28.0 6.24; 30.0 6.47", "at_the_highest_stress_r2SCAN": {"space_group": "R3m (160)", "stresses_xx_yy_zz_yz_xz_xy_GPa_tension_positive": [-0.01, -0.01, -8.94, 0.0, 0.0, 0.0], "bonds_in_the_cell_with_their_lengths_unstrained_and_here_ang": ["3 Ge–Te: 2.82 to 2.97", "3 Ge–Te: 3.30 to 2.98"], "structure": {"cell_ang": [[2.323, 1.341, 2.578], [-2.323, 1.341, 2.578], [0.0, -2.682, 2.578]], "atoms_ang": ["Ge 0.000 0.000 1.932", "Te 0.000 0.000 5.803"]}}, "notes_on_the_results": {"doubts": ["In PBEsol the structure changes abruptly, or the stress dips, just past 12.0% strain and 4.86 GPa, so its highest stress may be another form's."]}, "run_times": ["r²SCAN relaxation of the crystal, in VASP (2 atoms): 570 s on 16 vCPUs (AMD EPYC).", "r²SCAN relaxations along the path, in VASP, 2 runs (2 atoms): 561 to 1,319 s each on 16 vCPUs (AMD EPYC).", "r²SCAN single point at the peak, and a trial of moments, in VASP (2 atoms): 218 s on 16 vCPUs (AMD EPYC).", "HSE06 single point at the peak, in VASP (2 atoms): 110 s on 32 vCPUs (AMD EPYC).", "r²SCAN single point at the peak, in VASP (2 atoms): 13 s on 16 vCPUs (AMD EPYC).", "r²SCAN phonons and stiffness of the unstrained crystal, in VASP (32 atoms): 3,924 s on 32 vCPUs (AMD EPYC).", "r²SCAN phonons and stiffness of the strained crystal, in VASP, 6 runs (32 atoms): 3,078 to 5,009 s each on 32 vCPUs (AMD EPYC, Intel Xeon).", "PBEsol relaxation of the crystal, in VASP (2 atoms): 159 s on 16 vCPUs (AMD EPYC).", "PBEsol relaxations along the path, in VASP (2 atoms): 513 s on 16 vCPUs (Intel Xeon).", "RPBE relaxation of the crystal, in VASP (2 atoms): 196 s on 16 vCPUs (AMD EPYC).", "RPBE relaxations along the path, in VASP (2 atoms): 710 s on 16 vCPUs (AMD EPYC)."]}